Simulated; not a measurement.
{"property": "energy of slip along a plane", "host": "AuSn", "host_structure": "NiAs-type", "slip": "slip by 1/3[2 -1 -1 0] on (0 1 -1 2)", "series": ["The slip by 1/3[2 -1 -1 0] on (0 1 -1 2) in NiAs-type crystals", "Slip in NiAs-type AuSn"], "definition": "It's the generalised stacking-fault energy: the excess over the perfect crystal, for each unit of area, as the crystal above a plane slips on that below. Its highest value is the unstable fault energy, and isn't a dislocation's Peierls barrier. On the straight path the atoms and the cell relax only along the normal. Its second half mirrors its first. On the free path they also relax sideways, at right angles to the vector. No atom relaxes along the vector, and the plane keeps its smallest cell, so a lower route may exist. This slip was chosen for its wide gap and short vector, and needn't be one that the crystal uses. Where the plane has unlike gaps between its layers of atoms, the curve is for one of them, which the structure shows.", "method": "r²SCAN, with plane waves and PAW, in a leaning periodic cell of 40 atoms with no vacuum, and one slip plane in its 22 Å. The learned potential PET-MAD mapped 165 shifts, up to 1.5 Å to either side of the straight path, in each of 2 gaps between atomic planes, and chose the gap. Its lowest route gave the free path's starts. The plane waves faded out smoothly about a cutoff of 420 eV, with Gaussian smearing of 0.2 eV, and energies are taken to zero width. It was relaxed on 8×4×1 k-points, and its energy is on 13×6×2 (generalised). The DFT code's search for lower electronic states ran on each final structure, on the coarser mesh, and included magnetic ones. PBEsol, RPBE and LDA repeated the highest points as single points on r²SCAN's structures, at 330, 330 and 330 eV. The structures were scaled by 0.993 for PBEsol, 1.023 for RPBE and 0.985 for LDA, which brings the pure host to that functional's own volume. There is no spin–orbit coupling, and no vibration or temperature. Neighbours are listed out to 3.47 Å, or to 1.22 times the nearest one's distance if that is more.", "known_errors": "The energy of slip hasn't been checked against measurements. Cells half as long again moved six curves' tops by 0.3% on average. A search on a wider grid, with about four times the points, found no lower unbroken path for any of 20 curves drawn at random.", "geometry_r2SCAN": {"vector_in_the_printed_cells_ang": [-4.354, 0.0, 0.0], "its_length_ang": 4.354, "gap_between_the_atomic_planes_ang": 1.5}, "straight_path": {"highest_energy_mJ_per_m2": {"r2SCAN": 559, "PBEsol": 667, "RPBE": 425, "LDA": 722}, "agreement": "The methods agree on the sign. They span 297, or 50% of their mean size.", "its_share_of_the_vector": 0.5, "steepest_slope_r2SCAN_GPa": 4.49, "curve_r2SCAN": {"share_of_the_vector": [0.062, 0.125, 0.188, 0.25, 0.312, 0.375, 0.438, 0.5], "energy_mJ_per_m2": [51.8, 154, 270, 389, 483, 533, 553, 559], "restoring_stress_GPa": [3.3, 4.02, 4.31, 4.02, 2.56, 1.26, 0.5, 0.0], "expansion_along_the_normal_ang": [0.03, 0.11, 0.2, 0.31, 0.46, 0.56, 0.63, 0.64], "shortest_distance_across_the_plane_ang": ["Au–Sn 2.74", "Sn–Au 2.70", "Sn–Au 2.68", "Sn–Au 2.67", "Sn–Au 2.67", "Sn–Au 2.68", "Sn–Au 2.68", "Sn–Au 2.68"]}, "at_the_highest_point_r2SCAN": {"on_the_coarser_mesh_mJ_per_m2": 484, "nearest_inequivalent_atoms": [{"element": "Au", "height_ang": -3.65, "neighbours_ang": "1 Au at 2.799, 1 Au at 2.834, 3 Sn at 2.872, 1 Sn at 2.884, 2 Sn at 3.010", "bader_charge_e": -0.64}, {"element": "Sn", "height_ang": -3.33, "neighbours_ang": "2 Au at 2.830, 1 Au at 2.864, 1 Au at 2.872, 2 Au at 2.885", "bader_charge_e": 0.72}, {"element": "Sn", "height_ang": -1.58, "neighbours_ang": "1 Au at 2.854, 2 Au at 2.859, 2 Au at 3.010, 1 Sn at 3.227", "bader_charge_e": 0.58}, {"element": "Au", "height_ang": -1.53, "neighbours_ang": "1 Sn at 2.676, 1 Au at 2.784, 2 Sn at 2.830, 1 Sn at 2.854, 1 Sn at 2.880", "bader_charge_e": -0.68}, {"element": "Au", "height_ang": -1.41, "neighbours_ang": "1 Au at 2.799, 2 Sn at 2.859, 2 Sn at 2.866, 1 Sn at 2.909", "bader_charge_e": -0.67}, {"element": "Sn", "height_ang": -1.14, "neighbours_ang": "1 Au at 2.676, 3 Au at 2.867, 1 Au at 2.880", "bader_charge_e": 0.67}], "cell_ang": [[4.354, 0.0, 0.0], [0.0, 9.397, 0.0], [-2.177, -2.069, 23.139]], "atoms_ang": ["Sn 0.000 4.526 0.736", "Au 2.177 6.371 1.123", "Au 0.000 1.673 1.141", "Sn 0.000 8.216 1.501", "Sn 2.177 1.500 3.023", "Au 0.000 3.345 3.372", "Au 2.177 8.044 3.368", "Sn 2.177 5.190 3.746", "Sn 0.000 7.871 5.241", "Au 2.177 0.319 5.635", "Au 0.000 5.018 5.591", "Sn 0.000 2.164 6.058", "Sn 2.177 4.845 7.508", "Au 0.000 6.690 7.818", "Au 2.177 1.992 7.923", "Sn 2.177 8.535 8.244", "Sn 0.000 1.819 9.995", "Au 2.177 3.664 10.167", "Au 0.000 8.363 10.044", "Sn 0.000 5.509 10.432", "Sn 0.000 8.190 12.715", "Au 2.177 0.638 12.980", "Au 0.000 5.337 13.103", "Sn 0.000 2.483 13.152", "Sn 2.177 5.164 14.903", "Au 0.000 7.009 15.329", "Au 2.177 2.311 15.224", "Sn 2.177 -0.543 15.639", "Sn 0.000 2.138 17.089", "Au 2.177 3.983 17.512", "Au 0.000 -0.716 17.556", "Sn 0.000 5.828 17.906", "Sn 2.177 -0.888 19.401", "Au 0.000 0.957 19.775", "Au 2.177 5.656 19.779", "Sn 2.177 2.802 20.124", "Sn 0.000 5.483 21.646", "Au 2.177 7.328 22.024", "Au 0.000 2.630 22.006", "Sn 0.000 -0.224 22.411"]}}, "free_path": "It leapt 1.7 Å sideways between two points, past a ridge that wasn't calculated, so it gives no barrier.", "perfect_crystal_r2SCAN": {"space_group": "P6_3/mmc (194)", "unstrained_cell_to_which_the_indices_refer": {"a_ang": 4.354, "b_ang": 4.354, "c_ang": 5.607, "alpha": 90.0, "beta": 90.0, "gamma": 120.0}, "bulk_modulus_at_fixed_shape_and_sites_GPa": 86, "atoms": [{"element": "Sn", "neighbours_ang": "6 Au at 2.878", "bader_charge_e": 0.68}, {"element": "Au", "neighbours_ang": "2 Au at 2.803, 6 Sn at 2.878", "bader_charge_e": -0.68}]}, "run_times": ["r²SCAN relaxation of the perfect crystal, in the DFT code (4 atoms): 34 s on 8 vCPUs (AMD EPYC).", "a search of paths of slip on the learned potential PET-MAD (24 atoms): 92 s on 16 vCPUs (Intel Xeon).", "r²SCAN single points of the perfect crystal, in the DFT code (40 atoms): 198 s on 8 vCPUs (AMD EPYC).", "r²SCAN relaxations and single points along a slip, in the DFT code, 24 runs (40 atoms): 423 to 1,068 s each on 16 vCPUs (AMD EPYC, AMD EPYC 9755, Intel Xeon).", "PBEsol search for the perfect crystal's volume, in the DFT code (4 atoms): 12 s on 8 vCPUs (AMD EPYC).", "PBEsol single points on r²SCAN's structures, in the DFT code (40 atoms): 348 s on 16 vCPUs (Intel Xeon).", "RPBE search for the perfect crystal's volume, in the DFT code (4 atoms): 20 s on 8 vCPUs (AMD EPYC).", "RPBE single points on r²SCAN's structures, in the DFT code (40 atoms): 574 s on 16 vCPUs (AMD EPYC).", "LDA search for the perfect crystal's volume, in the DFT code (4 atoms): 12 s on 8 vCPUs (AMD EPYC).", "LDA single points on r²SCAN's structures, in the DFT code (40 atoms): 750 s on 16 vCPUs (Intel Xeon)."]}